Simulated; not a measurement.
{"formula": "W6Mn7", "space_group": "R-3m", "property": "magnetic ground state among collinear orders", "method": {"name": "r²SCAN", "program": "dft", "known_error": "On metals of V to Ni other than oxides and halides in our tests, it told rightly whether a magnet has a net moment or is an antiferromagnet in 82 of 96, made strong magnets' net moments 14% too large on average, and gave moments to 13 of 22 that have no magnetic order. Its competing phases and elements may have used any of our builds. Put on one zero, their energies agreed within 0.13 meV per atom in nine of ten, but about one magnetic run in fifty ended in another state."}, "notes": ["The moments are spins alone, and a site's is that within a sphere whose radius is about 0.4 of its atom's shortest bond.", "A label such as W2 counts that element's sites, in the structure's order.", "The values with spin–orbit coupling rest on a further run, with no atom moved and the spins started along c. All the others leave it out.", "Plain r²SCAN's moments in the antiferromagnetic metals that we tested were about right where the measured ones are large, but 1 to 2 μB too high where those are about 2 μB or less. Plain r²SCAN also gives moments, small or large, to many metals that have no magnetic order."], "caution": "Some of these results are doubtful; see the notes after them.", "structure": {"cell": {"a": 4.844, "c": 26.337}, "sites": [["W", "6c", 0, 0, 0.1635], ["W", "6c", 0, 0, 0.3518], ["W", "6c", 0, 0, 0.452], ["Mn", "3a", 0, 0, 0], ["Mn", "18h", 0.1616, 0.8384, 0.7426]], "relaxed_in": "r²SCAN", "starting_structure": "a guess, made by putting other elements into another crystal's structure, and relaxing or resizing it with learned potentials"}, "values": {"magnetic_order": "antiferromagnetic", "kind_of_order_is_decided_in_this_method": true, "net_moment_μB_per_formula_unit": 0.0, "site_moments_μB": {"W2": [0.04, -0.04], "W3": [0.06, -0.06], "Mn1": [2.64, -2.64], "Mn2": [2.55, -2.55, 2.4, -2.4]}, "with_spin_orbit": {"sizes_of_spin_moments_μB": {"Mn": {"from": 2.37, "to": 2.64}}}, "without_it_on_the_same_k_points": {"sizes_of_spin_moments_μB": {"Mn": {"from": 2.38, "to": 2.64}}}, "list_of_orders": [{"order": "the ground state's order (spins opposed in 2/3 of the Mn2–Mn2 pairs at 2.35 Å, all of the Mn1–Mn2 pairs at 2.46 Å and 2/3 of the Mn2–Mn2 pairs at 4.78 Å)", "energy_meV_per_magnetic_atom": -46}, {"order": "spins opposed in none of the Mn2–Mn2 pairs at 2.35 Å, all of the Mn1–Mn2 pairs at 2.46 Å and all of the Mn2–Mn2 pairs at 4.78 Å", "energy_meV_per_magnetic_atom": -7.7}, {"order": "spins opposed in none of the Mn2–Mn2 pairs at 2.35 Å, all of the Mn1–Mn2 pairs at 2.46 Å and none of the Mn2–Mn2 pairs at 4.78 Å", "energy_meV_per_magnetic_atom": 0}]}, "ground_state": {"method": "r²SCAN", "program": "dft", "energy_above_hull_meV_per_atom": 101}, "notes_on_the_results": {"notes": ["By their coarse meshes of k-points, the list's energies can be several meV off.", "Spins are opposed in 2/3 of the Mn2–Mn2 pairs at 2.35 Å and in all of the Mn1–Mn2 pairs at 2.46 Å.", "This is the lowest state found from 33 collinear starts. The list's distances and energies, per Mn, are from rougher runs with fewer k-points, on one structure close to the final one. With the two compared states relaxed and with the full k-points, this state lies 33 meV per Mn below the state that parallel spins led to. Some spins of a parallel start turned over by themselves, so there is no relaxed parallel state to compare with. The list leaves out further states, from +11.1 up.", "In its magnetic order, a distortion strains the crystal by up to 0.5% and shifts atoms by up to 0.05 Å, which is averaged out in the structure that is given."]}}